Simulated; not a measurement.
{"material": "Cmcm InPO₄(011) on R-3c Fe₂O₃(01-12)", "family": "junctions of semiconductors and insulators", "design": {"substrate": "Fe2O3", "film": "InPO4", "fit": 1}, "method": "One abrupt interface between two stoichiometric slabs in vacuum, at 0 K, with the film strained to the substrate. Indices are on the axes of each space group's standard setting. Each crystal was relaxed beforehand in r²SCAN+rVV10 in VASP. The learned potential PET-MAD ranked its faces and endings, and with D3 chose the arrangement, and but for magnetic metals and some other magnets set the film's thinning and inner displacements and each slab's far face, which DFT holds as they are. r²SCAN+rVV10 in our DFT code (PAW, 480 eV, dipole correction) relaxed up to 6 Å on each side of the interface, and the same atoms of each slab alone, for up to three pairs of endings. The values are those of the pair with the highest work of separation less the cost of its two cuts, which is the potential's less what the bare slabs gain in DFT. Band edges are those of the unstrained bulk crystals in HSE06, plus any spin–orbit shift from r²SCAN in VASP, lined up by the atoms' potentials in each slab's middle, and followed to the interface along any field there.", "check_against_measurements": {"summary": "The valence offsets were compared with published measurements on 103 pairs, whatever face was measured, and the conduction offsets on 40, many of them derived from measured gaps. They were 0.91 and 0.93 eV off (root mean square). Half of the valence offsets were within 0.38 eV, but 19 missed by over 1 eV, and the worst by 3.9 eV. Sorted afterwards, those with a face that is said to be made neutral by a partly filled plane, or with a warning of a field, did no better than predicting no change, and those with a gap of over 6 eV were about 1.2 eV off. The work and the dipole are unchecked. About a fifth of the library was added after this comparison: most of its magnets, ordered alloys and semimetals, every crystal of over 24 atoms, and those with Pr, Nd or a noble gas.", "properties": {"valence offset": {"bar": "missed, with a mean error in a change of 0.92 eV, against a bar of 0.35 and 1.76 for predicting no change", "least_change_taken_as_resolved": "0.95 eV"}, "conduction offset": {"bar": "missed, with a mean error in a change of 0.70 eV, against a bar of 0.35 and 1.42 for predicting no change", "least_change_taken_as_resolved": "0.95 eV"}}}, "known_limit": "Our DFT code often warns that a k-mesh, which is shifted off Γ, lacks the crystal's symmetry. For 107 bulk crystals with that warning, the HSE06 gaps were within 0.1 eV of VASP's. Its effect on the slabs is untested.", "warnings": ["HSE06 can miss a magnet's gap by over 1 eV. It makes those of iron(III)'s and chromium(III)'s oxides too wide, and those of manganese(II)'s compounds too narrow.", "Nothing tests how far the two crystals would react in time, or whether this interface could be grown. Other faces, endings or oxygen contents can give very different values."], "caution": "Some of these results are doubtful; see the notes after them.", "substrate": {"formula": "Fe2O3", "space_group": "R-3c", "lattice_lengths_A": [4.993, 4.993, 13.698], "face": "(01-12)", "cells_in_the_ending": 1, "outer_planes_before_relaxing": "O₂, Fe₂ at 0.4 Å, O₂ at 1.1 Å, Fe₂ at 1.9 Å", "on_the_relaxed_bare_face": "each element's outermost atom lies at a depth of 0.0 Å for O and 0.4 Å for Fe", "space_group_note": "The group is that without the spins. The cell was relaxed in a magnetic order of lower symmetry.", "hse06_gap_eV": 3.44, "r2scan_rvv10_gap_without_spin_orbit_coupling_eV": 1.54, "spin_orbit_coupling_included": false, "bare_ionisation_energy_eV": 6.96, "bare_electron_affinity_eV": 3.52}, "film": {"formula": "InPO4", "space_group": "Cmcm", "lattice_lengths_A": [5.329, 7.944, 6.783], "face": "(011)", "cells_in_the_ending": 1, "outer_planes_before_relaxing": "O₄, P at 0.6 Å, In₂ at 1.1 Å, P at 1.7 Å", "on_the_relaxed_bare_face": "each element's outermost atom lies at a depth of 0.0 Å for O, 0.6 Å for P and 1.1 Å for In", "note": "The lattice lengths are the unstrained crystal's, and the bare levels the strained film's.", "hse06_gap_eV": 4.53, "r2scan_rvv10_gap_without_spin_orbit_coupling_eV": 3.34, "spin_orbit_coupling_included": true, "bare_ionisation_energy_eV": 9.0, "bare_electron_affinity_eV": 4.48}, "fit": "1 cell of InPO₄(011) on 2 of Fe₂O₃(01-12), with [100] along [01-1-1], in 53.9 Å² and 204 atoms; the film is strained by +1.3% and −4.4% in the plane and +0.8% along its normal", "values": {"valence_offset_eV": -1.18, "conduction_offset_eV": -0.1, "work_of_separation_J_per_m2": 1.12, "shortest_distance_across_A": 1.96, "interface_dipole_eV": 0.86, "alignment": "between types I and II, as the two conduction edges are nearly level"}, "standard_errors": {}, "definitions": {"valence_offset_eV": "The film's valence edge less the substrate's.", "conduction_offset_eV": "The film's conduction edge less the substrate's.", "work_of_separation_J_per_m2": "The energy to part the interface into two relaxed slabs, with the film still strained.", "shortest_distance_across_A": "The shortest distance between an atom of the substrate and one of the film.", "interface_dipole_eV": "How far joining raises the film's levels against the substrate's, from where a common vacuum level puts them."}, "search": ["the learned potential PET-MAD, with D3's dispersion, relaxed 32 placings, and has a work of separation of 1.23 J/m² for this one", "Fe₂O₃ ends, before relaxing and in one cell of its face, in O₂, Fe₂ at 0.4 Å, O₂ at 1.1 Å, Fe₂ at 1.9 Å", "InPO₄ ends, before relaxing and in one cell of its face, in O₄, P at 0.6 Å, In₂ at 1.1 Å, P at 1.7 Å", "the potential has no spin, and was given Ga in place of Fe"], "other_endings": [], "bonding": "shortest distance across 1.96 Å (O–Fe, the film's atom first); contacts within 1.17 times their covalent radii and 0.7 Å of both atoms' shortest: O–Fe 5.6 per nm² at 1.96–2.08 Å, In–O 3.7 per nm² at 2.08–2.26 Å", "magnetism": ["bulk Fe₂O₃ is antiferromagnetic, with 3.9 µB on Fe, which came lowest from 10 collinear starts in VASP's r²SCAN before it was relaxed, by 102 meV for each magnetic atom; longer and non-collinear orders weren't tried, and the real crystal's may differ", "in our DFT code's spheres, which differ from VASP's, its magnetic atoms nearest the interface have 3.6 to 3.7 µB on Fe, against 3.5 µB on Fe at the bare face; inside the slab they have 3.7 µB on Fe", "Fe₂O₃'s cells are counted as magnetic ones, and its slab's moments needn't cancel", "with spins started as in the bulk, the joined cell has 0.0 µB, and its parts 0.0"], "moments_of_the_structures_atoms_bohr_magnetons": [0.17, -0.17, 3.57, -3.57, 0.0, -0.0, 3.7, -3.7, 0.07, -0.07, 0.01, -0.01, 3.65, -3.65, 0.0, -0.01, 3.69, -3.69, 0.0, -0.0, 0.0, -0.0, 3.69, -3.69, -0.0, 0.0, 3.69, -3.69, 0.0, 0.0, -0.0, 0.0, 3.69, -3.69, -0.0, -0.0, 3.69, -3.69, 0.0, 0.0, 0.0, -0.0, 3.69, -3.68, -0.01, -0.0, 3.67, -3.66, -0.0, 0.04, -0.01, -0.02, 3.66, -3.68, -0.01, 0.01, 3.66, -3.56, 0.17, -0.09, 0.17, -0.17, 3.57, -3.57, 0.0, -0.0, 3.7, -3.7, 0.07, -0.07, 0.01, -0.01, 3.65, -3.65, 0.0, -0.0, 3.69, -3.69, 0.0, -0.0, 0.0, -0.0, 3.69, -3.69, 0.0, 0.0, 3.69, -3.69, -0.0, -0.0, -0.0, -0.0, 3.69, -3.69, -0.0, 0.0, 3.69, -3.69, -0.0, 0.0, -0.0, 0.01, 3.69, -3.69, 0.01, 0.01, 3.61, -3.68, -0.01, -0.03, 0.03, -0.08, 3.64, -3.66, -0.06, 0.04, 3.73, -3.64, 0.04, -0.15, 0.0, 0.0, 0.0, 0.0, -0.0, -0.0, -0.0, -0.0, 0.0, -0.0, -0.0, -0.0, 0.0, 0.0, 0.0, 0.0, -0.0, 0.0, -0.0, 0.0, 0.0, 0.0, 0.0, -0.0, 0.0, 0.0, 0.0, 0.0, -0.0, -0.0, -0.0, -0.0, 0.0, 0.0, 0.0, 0.0, 0.0, 0.0, -0.0, 0.0, -0.0, 0.0, -0.0, -0.0, 0.0, -0.0, 0.0, 0.0, 0.0, 0.0, 0.0, 0.0, 0.0, 0.0, 0.0, 0.0, 0.0, 0.0, 0.0, 0.0, 0.0, -0.0, 0.0, 0.0, -0.0, -0.0, 0.0, 0.0, -0.0, -0.0, -0.0, 0.0, 0.0, 0.0, 0.01, -0.0, 0.0, -0.0, 0.0, -0.0, 0.06, 0.04, -0.05, -0.0], "structure": {"cell_A": [[0.0, 5.4, 0.0], [-9.985, 0.0, 0.0], [0.0, 0.0, 53.76]], "symbols": "O O Fe Fe O O Fe Fe O O O O Fe Fe O O Fe Fe O O O O Fe Fe O O Fe Fe O O O O Fe Fe O O Fe Fe O O O O Fe Fe O O Fe Fe O O O O Fe Fe O O Fe Fe O O O O Fe Fe O O Fe Fe O O O O Fe Fe O O Fe Fe O O O O Fe Fe O O Fe Fe O O O O Fe Fe O O Fe Fe O O O O Fe Fe O O Fe Fe O O O O Fe Fe O O Fe Fe O O O O O O P In In P O O O O O O O O P In In P O O O O O O O O P In In P O O O O O O O O P In In P O O O O O O O O P In In P O O O O O O O O P In In P O O O O O O O O P In In P O O O O", "substrate_atoms": 120, "positions_from_the_learned_potential_A": [[-4.24, 4.18, 7.12], [-3.24, 1.48, 7.12], [-2.67, 3.27, 7.54], [-4.82, 0.57, 7.54], [-0.97, 2.06, 8.09], [-1.53, 4.76, 8.09], [-5.03, 3.57, 8.89], [-2.45, 0.88, 8.9], [-3.28, 2.82, 9.33], [-4.21, 0.13, 9.33], [-1.72, 1.04, 10.68], [-0.77, 3.74, 10.68], [-9.98, 0.26, 11.05], [-2.5, 2.96, 11.05], [-3.46, 4.46, 11.78], [-4.03, 1.76, 11.78], [-2.5, 0.54, 12.55], [-4.99, 3.24, 12.55], [-0.77, 5.17, 12.9], [-1.73, 2.47, 12.9], [-4.23, 3.36, 14.31], [-3.26, 0.66, 14.31], [-2.5, 2.6, 14.66], [-0.0, 5.3, 14.66], [-0.96, 1.37, 15.43], [-1.53, 4.07, 15.43], [-4.99, 2.85, 16.21], [-2.5, 0.15, 16.21], [-3.26, 2.08, 16.56], [-4.23, 4.78, 16.56], [-1.73, 0.27, 17.97], [-0.77, 2.97, 17.97], [-0.0, 4.9, 18.32], [-2.5, 2.2, 18.32], [-3.46, 3.68, 19.09], [-4.03, 0.98, 19.09], [-2.5, 5.16, 19.86], [-4.99, 2.46, 19.86], [-0.77, 4.39, 20.21], [-1.73, 1.69, 20.21], [-4.23, 2.58, 21.62], [-3.26, 5.28, 21.62], [-2.5, 1.81, 21.97], [-0.0, 4.51, 21.97], [-0.99, 0.6, 22.68], [-1.51, 3.31, 22.71], [-5.01, 2.09, 23.45], [-2.48, 4.8, 23.44], [-3.3, 1.34, 23.81], [-4.21, 4.03, 23.79], [-1.8, 5.02, 25.18], [-0.76, 2.12, 25.14], [-0.03, 4.29, 25.55], [-2.5, 1.48, 25.57], [-3.55, 2.93, 26.36], [-3.99, 0.22, 26.47], [-2.43, 4.52, 27.18], [-5.09, 1.76, 26.95], [-0.86, 3.6, 27.06], [-1.69, 0.96, 27.59], [-9.24, 4.18, 7.12], [-8.23, 1.48, 7.12], [-7.66, 3.27, 7.54], [-9.81, 0.57, 7.54], [-5.96, 2.06, 8.09], [-6.52, 4.76, 8.09], [-0.04, 3.57, 8.89], [-7.44, 0.88, 8.9], [-8.27, 2.82, 9.33], [-9.2, 0.13, 9.33], [-6.72, 1.04, 10.68], [-5.76, 3.74, 10.68], [-4.99, 0.26, 11.05], [-7.49, 2.96, 11.05], [-8.45, 4.46, 11.78], [-9.02, 1.76, 11.78], [-7.49, 0.54, 12.55], [-9.99, 3.24, 12.55], [-5.76, 5.17, 12.9], [-6.72, 2.47, 12.9], [-9.22, 3.36, 14.31], [-8.26, 0.66, 14.31], [-7.49, 2.6, 14.66], [-4.99, 5.3, 14.66], [-5.95, 1.37, 15.43], [-6.53, 4.07, 15.43], [-9.99, 2.85, 16.21], [-7.49, 0.15, 16.21], [-8.26, 2.08, 16.56], [-9.22, 4.78, 16.56], [-6.72, 0.27, 17.97], [-5.76, 2.97, 17.97], [-4.99, 4.9, 18.32], [-7.49, 2.2, 18.32], [-8.45, 3.68, 19.09], [-9.02, 0.98, 19.09], [-7.49, 5.16, 19.86], [-9.99, 2.46, 19.86], [-5.76, 4.39, 20.21], [-6.72, 1.69, 20.21], [-9.22, 2.58, 21.62], [-8.26, 5.28, 21.62], [-7.49, 1.81, 21.97], [-4.99, 4.51, 21.97], [-5.98, 0.6, 22.72], [-6.5, 3.3, 22.72], [-9.98, 2.07, 23.45], [-7.47, 4.79, 23.5], [-8.23, 1.31, 23.84], [-9.23, 4.04, 23.83], [-6.66, 4.89, 25.24], [-5.78, 2.27, 25.21], [-4.9, 4.19, 25.54], [-7.52, 1.48, 25.65], [-8.44, 2.99, 26.36], [-8.99, 0.31, 26.4], [-7.42, 4.49, 27.07], [-0.06, 1.88, 27.0], [-5.77, 3.48, 27.71], [-6.66, 0.86, 27.41], [-4.78, 5.04, 46.64], [-4.76, 2.51, 46.64], [-6.93, 3.76, 46.57], [-1.82, 3.77, 46.64], [-5.42, 3.77, 46.08], [-3.83, 1.07, 45.51], [-8.48, 3.77, 45.34], [-1.75, 3.77, 45.17], [-5.31, 3.77, 44.55], [-0.3, 3.77, 44.56], [-2.4, 2.47, 44.51], [-2.4, 5.07, 44.51], [-7.64, 2.35, 43.98], [-7.63, 5.2, 43.99], [-9.73, 1.07, 43.98], [-4.93, 1.07, 43.74], [-8.33, 1.07, 43.41], [-6.44, 3.77, 42.83], [-1.54, 1.07, 42.99], [-4.66, 1.07, 42.26], [-8.11, 1.07, 41.92], [-3.21, 1.07, 41.82], [-5.32, 5.2, 41.65], [-5.32, 2.35, 41.66], [-0.6, 5.06, 41.46], [-0.59, 2.48, 41.46], [-2.69, 3.76, 41.37], [-7.77, 3.78, 41.19], [-1.26, 3.77, 40.86], [-9.39, 1.07, 40.28], [-4.4, 3.78, 40.28], [-7.55, 3.77, 39.7], [-1.04, 3.76, 39.36], [-6.12, 3.76, 39.18], [-8.21, 2.48, 39.12], [-8.22, 5.05, 39.11], [-3.49, 2.37, 38.83], [-3.45, 5.19, 38.84], [-5.57, 1.07, 38.77], [-0.67, 1.08, 38.59], [-4.14, 1.07, 38.25], [-2.3, 3.77, 37.68], [-7.29, 1.08, 37.67], [-0.45, 1.07, 37.1], [-3.92, 1.06, 36.76], [-9.01, 1.06, 36.58], [-1.11, 5.18, 36.52], [-1.13, 2.35, 36.51], [-6.38, 5.07, 36.23], [-6.34, 2.49, 36.24], [-8.46, 3.77, 36.17], [-3.56, 3.78, 35.99], [-7.03, 3.77, 35.65], [-5.18, 1.07, 35.07], [-0.19, 3.78, 35.07], [-3.34, 3.77, 34.5], [-6.75, 3.77, 34.17], [-1.92, 3.75, 33.97], [-4.03, 2.49, 33.91], [-4.01, 5.06, 33.91], [-9.25, 2.32, 33.65], [-9.24, 5.17, 33.66], [-1.39, 1.06, 33.62], [-6.42, 1.09, 33.33], [-9.95, 1.04, 33.07], [-7.99, 3.72, 32.54], [-3.08, 1.13, 32.48], [-6.21, 1.03, 31.83], [-9.85, 0.99, 31.57], [-4.78, 1.06, 31.32], [-6.86, 5.12, 31.29], [-6.91, 2.28, 31.2], [-2.33, 5.1, 31.02], [-2.27, 2.54, 30.83], [-4.42, 3.74, 30.99], [-9.33, 3.57, 31.04], [-3.02, 3.85, 30.4], [-1.1, 1.07, 29.79], [-6.05, 3.67, 29.76], [-9.32, 3.7, 29.55], [-3.11, 4.0, 28.9], [-7.95, 4.17, 28.97], [-9.57, 2.27, 28.95], [-0.36, 4.71, 29.15]], "relaxed_positions_A": [[-4.24, 4.18, 7.12], [-3.24, 1.48, 7.12], [-2.67, 3.27, 7.54], [-4.82, 0.57, 7.54], [-0.97, 2.06, 8.09], [-1.53, 4.76, 8.09], [-5.03, 3.57, 8.89], [-2.45, 0.88, 8.9], [-3.28, 2.82, 9.33], [-4.21, 0.13, 9.33], [-1.72, 1.04, 10.68], [-0.77, 3.74, 10.68], [-9.98, 0.26, 11.05], [-2.5, 2.96, 11.05], [-3.46, 4.46, 11.78], [-4.03, 1.76, 11.78], [-2.5, 0.54, 12.55], [-4.99, 3.24, 12.55], [-0.77, 5.17, 12.9], [-1.73, 2.47, 12.9], [-4.23, 3.36, 14.31], [-3.26, 0.66, 14.31], [-2.5, 2.6, 14.66], [0.0, 5.3, 14.66], [-0.96, 1.37, 15.43], [-1.53, 4.07, 15.43], [-4.99, 2.85, 16.21], [-2.5, 0.15, 16.21], [-3.26, 2.08, 16.56], [-4.23, 4.78, 16.56], [-1.73, 0.27, 17.97], [-0.77, 2.97, 17.97], [0.0, 4.9, 18.32], [-2.5, 2.2, 18.32], [-3.46, 3.68, 19.09], [-4.03, 0.98, 19.09], [-2.5, 5.16, 19.86], [-4.99, 2.46, 19.86], [-0.77, 4.39, 20.21], [-1.73, 1.69, 20.21], [-4.23, 2.58, 21.62], [-3.26, 5.28, 21.62], [-2.5, 1.81, 21.97], [0.0, 4.51, 21.97], [-0.97, 0.59, 22.71], [-1.54, 3.29, 22.73], [-5.02, 2.07, 23.49], [-2.48, 4.79, 23.49], [-3.3, 1.33, 23.87], [-4.21, 4.03, 23.85], [-1.76, 4.97, 25.24], [-0.79, 2.08, 25.16], [-0.0, 4.25, 25.59], [-2.55, 1.48, 25.62], [-3.52, 2.95, 26.39], [-4.01, 0.26, 26.49], [-2.43, 4.49, 27.22], [-5.11, 1.76, 27.03], [-0.87, 3.53, 27.12], [-1.71, 0.92, 27.69], [-9.24, 4.18, 7.12], [-8.23, 1.48, 7.12], [-7.66, 3.27, 7.54], [-9.81, 0.57, 7.54], [-5.96, 2.06, 8.09], [-6.52, 4.76, 8.09], [-0.04, 3.57, 8.89], [-7.44, 0.88, 8.9], [-8.27, 2.82, 9.33], [-9.2, 0.13, 9.33], [-6.72, 1.04, 10.68], [-5.76, 3.74, 10.68], [-4.99, 0.26, 11.05], [-7.49, 2.96, 11.05], [-8.45, 4.46, 11.78], [-9.02, 1.76, 11.78], [-7.49, 0.54, 12.55], [-9.99, 3.24, 12.55], [-5.76, 5.17, 12.9], [-6.72, 2.47, 12.9], [-9.22, 3.36, 14.31], [-8.26, 0.66, 14.31], [-7.49, 2.6, 14.66], [-4.99, 5.3, 14.66], [-5.95, 1.37, 15.43], [-6.53, 4.07, 15.43], [-9.99, 2.85, 16.21], [-7.49, 0.15, 16.21], [-8.26, 2.08, 16.56], [-9.22, 4.78, 16.56], [-6.72, 0.27, 17.97], [-5.76, 2.97, 17.97], [-4.99, 4.9, 18.32], [-7.49, 2.2, 18.32], [-8.45, 3.68, 19.09], [-9.02, 0.98, 19.09], [-7.49, 5.16, 19.86], [-9.99, 2.46, 19.86], [-5.76, 4.39, 20.21], [-6.72, 1.69, 20.21], [-9.22, 2.58, 21.62], [-8.26, 5.28, 21.62], [-7.49, 1.81, 21.97], [-4.99, 4.51, 21.97], [-5.96, 0.59, 22.74], [-6.52, 3.29, 22.74], [-9.98, 2.07, 23.49], [-7.47, 4.77, 23.53], [-8.25, 1.3, 23.87], [-9.21, 4.02, 23.86], [-6.66, 4.86, 25.26], [-5.79, 2.22, 25.26], [-4.88, 4.18, 25.6], [-7.56, 1.48, 25.66], [-8.43, 2.99, 26.39], [-9.0, 0.28, 26.45], [-7.4, 4.5, 27.12], [-0.1, 1.83, 27.07], [-5.77, 3.49, 27.76], [-6.63, 0.82, 27.5], [-4.78, 5.04, 46.66], [-4.76, 2.51, 46.67], [-6.93, 3.75, 46.6], [-1.81, 3.77, 46.66], [-5.42, 3.77, 46.11], [-3.83, 1.07, 45.54], [-8.48, 3.77, 45.37], [-1.75, 3.77, 45.2], [-5.31, 3.77, 44.58], [-0.3, 3.76, 44.59], [-2.4, 2.47, 44.54], [-2.4, 5.07, 44.54], [-7.63, 2.34, 44.01], [-7.63, 5.2, 44.02], [-9.73, 1.06, 44.01], [-4.93, 1.06, 43.77], [-8.32, 1.07, 43.44], [-6.44, 3.77, 42.86], [-1.53, 1.07, 43.02], [-4.65, 1.07, 42.29], [-8.11, 1.07, 41.95], [-3.2, 1.06, 41.85], [-5.32, 5.2, 41.68], [-5.31, 2.35, 41.69], [-0.59, 5.06, 41.48], [-0.59, 2.48, 41.49], [-2.68, 3.76, 41.4], [-7.76, 3.77, 41.22], [-1.25, 3.76, 40.88], [-9.39, 1.06, 40.31], [-4.4, 3.77, 40.3], [-7.54, 3.77, 39.73], [-1.03, 3.75, 39.39], [-6.12, 3.75, 39.21], [-8.2, 2.48, 39.15], [-8.22, 5.05, 39.14], [-3.49, 2.36, 38.86], [-3.45, 5.19, 38.87], [-5.57, 1.07, 38.8], [-0.66, 1.07, 38.62], [-4.14, 1.06, 38.28], [-2.29, 3.76, 37.7], [-7.28, 1.07, 37.7], [-0.45, 1.07, 37.13], [-3.92, 1.05, 36.79], [-9.0, 1.05, 36.61], [-1.11, 5.18, 36.55], [-1.12, 2.35, 36.54], [-6.38, 5.06, 36.26], [-6.34, 2.49, 36.27], [-8.45, 3.77, 36.2], [-3.55, 3.77, 36.02], [-7.03, 3.76, 35.68], [-5.18, 1.06, 35.1], [-0.19, 3.77, 35.1], [-3.33, 3.77, 34.52], [-6.75, 3.77, 34.2], [-1.91, 3.75, 34.0], [-4.03, 2.49, 33.94], [-4.01, 5.06, 33.94], [-9.24, 2.31, 33.7], [-9.24, 5.17, 33.71], [-1.38, 1.05, 33.65], [-6.41, 1.09, 33.36], [-9.94, 1.04, 33.11], [-7.99, 3.72, 32.58], [-3.09, 1.11, 32.52], [-6.21, 1.03, 31.86], [-9.82, 0.99, 31.61], [-4.78, 1.05, 31.34], [-6.87, 5.13, 31.33], [-6.92, 2.28, 31.24], [-2.32, 5.07, 31.08], [-2.28, 2.51, 30.91], [-4.42, 3.73, 31.08], [-9.38, 3.6, 31.12], [-3.02, 3.82, 30.48], [-1.09, 1.03, 29.86], [-6.03, 3.69, 29.82], [-9.32, 3.68, 29.63], [-3.11, 3.92, 28.97], [-7.94, 4.12, 29.06], [-9.57, 2.26, 29.04], [-0.34, 4.68, 29.15]], "largest_force_eV_per_A": 0.041}, "notes_on_the_results": {"warnings": ["Alone, the slab of InPO₄ has rearranged, moving an atom of O by 1.3 Å. Its bare levels are that slab's, and the work is measured against it."]}, "run_times": ["structure search with the learned potential PET-MAD and D3 (204 atoms): 615 s on 16 vCPUs (AMD EPYC).", "r²SCAN+rVV10 potentials and edges of a bulk crystal in our DFT code, 2 runs (10 to 12 atoms): 8 s each on 16 vCPUs (AMD EPYC).", "HSE06 band edges of a bulk crystal in our DFT code, 2 runs (10 to 12 atoms): 16 to 18 s each on 16 vCPUs (AMD EPYC).", "r²SCAN+rVV10 relaxation of a slab in our DFT code, 3 runs (84 to 204 atoms): 63 to 1,947 s each on 16 vCPUs (AMD EPYC, Intel Xeon).", "r²SCAN+rVV10 single point of a slab in our DFT code, 3 runs (84 to 204 atoms): 23 to 381 s each on 16 vCPUs (AMD EPYC)."]}